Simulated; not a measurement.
{"formula": "Ba5VN5", "space_group": "C2/m", "property": "orbital make-up of the electronic states", "method": {"name": "r²SCAN+rVV10, with Löwdin's projections of the states", "program": "our DFT code", "known_error": "In our tests on 61 crystals, our DFT code and VASP agreed within 0.05 eV on a centre and 1 point on a share nine times in ten, but another choice of orbitals often changes a share by 10 to 60% of itself, and typically moves a centre by 0.1 eV, or by 0.3 for an early metal's d and 0.7 for a metal's p."}, "notes": ["Our DFT code projects the states on free atoms' orbitals, made orthogonal by Löwdin's method, and our own script averages over energy, so counts and shares are approximate.", "A shell's centre is the mean energy of the middle 80% of its filled states, over all its element's atoms, and its marks are the means around their 10% and 90% points. Its count includes its share of the bonds, so a formally empty shell has one too.", "What a shell has below the lowest energy that is counted, as in the 2s bands of N, O and F, is left out, so its count can be short.", "Energies are from the Fermi level, and states are counted down to −12 eV, or −17 for Ba 5p. A shell may have gaps between its marks, so its centre is a mean and needn't be a level. Weight in a distant band can pull a mark far out, and the centre too.", "Densities of states are of both spins, and are converged to about 5%, except beside narrow peaks and in dips. Those at the Fermi level are averaged over about 0.1 eV, so beside a steep edge they take in its tail.", "The rest of the states lies in shells that aren't named, such as most elements' outer s, or in no orbital, as between the atoms. Most metals' empty p shells aren't projected on, so their neighbours' counts and shares take in part of that weight.", "The empty d shell of Ba is projected on for the shares, and not for the counts.", "The d shell of Ba is wide enough to take in part of the neighbours' states, so its weight at the Fermi level can be too high.", "These states are calculated without spin–orbit coupling, which would split Ba 5p."], "caution": "The crystal's structure or ground state is in some doubt; see the notes after the results.", "structure": {"cell": {"a": 10.561, "b": 11.84, "c": 9.427, "beta": 111.7}, "sites": [["Ba", "4i", 0.0822, 0, 0.1937], ["Ba", "4i", 0.3372, 0, 0.0014], ["Ba", "4i", 0.3948, 0, 0.6244], ["Ba", "8j", 0.1711, 0.2641, 0.7611], ["V", "4g", 0, 0.2415, 0], ["N", "4i", 0.3529, 0, 0.3144], ["N", "8j", 0.0646, 0.3292, 0.1691], ["N", "8j", 0.1336, 0.1484, 0.9916]], "relaxed_in": "r²SCAN+rVV10", "starting_structure": "a guess, made by putting other elements into another crystal's structure, and relaxing or resizing it with learned potentials"}, "values": {"filled_shells": {"Ba 5p": {"electrons_per_atom": 5.9, "centre_eV": -12.37, "lower_mark_eV": -13.9, "upper_mark_eV": -11.1}, "V 3d": {"electrons_per_atom": 3.4, "centre_eV": -2.37, "lower_mark_eV": -5.2, "upper_mark_eV": -1.7}, "N 2p": {"electrons_per_atom": 4.5, "centre_eV": -1.43, "lower_mark_eV": -2.5, "upper_mark_eV": -0.4}}, "states_at_the_fermi_level_per_eV_per_atom": 0.098, "mean_states_per_eV_per_atom_in_ranges_from_the_fermi_level": {"−1.5 to 0 eV": 0.92, "−0.3 to 0 eV": 0.49, "0 to 0.3 eV": 0.14, "0 to 1.5 eV": 0.12}, "shares_at_the_fermi_level_percent": {"N 2p": 69, "Ba 5d": 17, "V 3d": 1, "the rest": 13}, "states_at_the_fermi_level_per_eV_per_atom_of_its_element": {"Ba 5d": 0.038, "V 3d": 0.006, "N 2p": 0.15}}, "ground_state": {"method": "r²SCAN+rVV10", "program": "our DFT code", "energy_above_hull_meV_per_atom": 22, "magnetic_order": "ferrimagnetic", "kind_of_order_is_decided_in_this_method": false}, "notes_on_the_results": {"notes": ["Within 1.5 eV of the Fermi level the density of states, per eV and atom and averaged over about 0.1 eV, is highest (1.41) at −0.90 eV. It stays above half of that from −1.13 to −0.23 eV. Unaveraged, it is under 0.002, as in a gap or a very light band, from about +0.74 to +0.99 eV.", "The remaining notes are on the crystal's structure and ground state.", "The magnetic order is undecided, since the lowest states are too close to rank with confidence. DFT often gives a metal weak moments that the real one lacks, so this one's may not be real.", "The ground state's bands, in r²SCAN+rVV10, touch or overlap only slightly, and that functional can close a real gap."]}, "run_times": {"this_property": ["Our DFT code, r²SCAN+rVV10 single point with density of states, 2 runs (22 atoms, 100 k-points, 648-point k-mesh for the density of states, spin-polarised): 8.3 to 9.2 min each on 16 vCPUs (AMD EPYC).", "Of these, the runs added for the analysis of the shells (methods run: r²SCAN+rVV10) used 2.2 vCPU-hours.", "Of these, the runs added for the analysis of the Fermi level (methods run: r²SCAN+rVV10) used 2.5 vCPU-hours.", "A calculation may also rest on runs that weren't added for it."]}}